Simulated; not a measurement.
{"formula": "LaSc4Si4", "space_group": "P2_12_12_1", "property": "magnetic ground state among collinear orders", "method": {"name": "r²SCAN", "program": "dft", "known_error": "On metals with no moment on V to Ni or in an f shell in our tests, it told rightly whether a magnet has a net moment or is an antiferromagnet in 4 of 7, gave moments to 7 of 18 that have no magnetic order, and made weak magnets' moments several times too large. Its competing phases and elements may have used any of our builds. Put on one zero, their energies agreed within 0.13 meV per atom in nine of ten, but about one magnetic run in fifty ended in another state."}, "notes": ["The moments are spins alone, and a site's is that within a sphere whose radius is about 0.4 of its atom's shortest bond.", "A label such as Sc1 counts that element's sites, in the structure's order.", "The polarisation is averaged over about 0.1 eV."], "caution": "Some of these results are doubtful; see the notes after them.", "values": {"magnetic_order": "ferromagnetic", "kind_of_order_is_decided_in_this_method": false, "net_moment_μB_per_formula_unit": 1.17, "magnetisation_T": 0.073, "site_moments_μB": {"La": 0.07, "Sc1": 0.11, "Sc2": 0.11, "Sc3": 0.17, "Sc4": 0.13}, "spin_polarisation_at_fermi_level_percent": 31, "list_of_orders": [{"order": "parallel spins", "energy_meV_per_magnetic_atom": 0}, {"order": "no moments", "energy_meV_per_magnetic_atom": 3.3}]}, "structure": {"cell": {"a": 7.199, "b": 7.387, "c": 14.036}, "sites": [["La", "4a", 0.2293, 0.1747, 0.1591], ["Sc", "4a", 0.0658, 0.6709, 0.878], ["Sc", "4a", 0.0704, 0.6777, 0.127], ["Sc", "4a", 0.1032, 0.5027, 0.5013], ["Sc", "4a", 0.2161, 0.1847, 0.8594], ["Si", "4a", 0.0187, 0.3746, 0.0035], ["Si", "4a", 0.0921, 0.4578, 0.7116], ["Si", "4a", 0.122, 0.4834, 0.2972], ["Si", "4a", 0.231, 0.1173, 0.4978]], "relaxed_in": "r²SCAN", "starting_structure": "a guess, made by putting other elements into another crystal's structure, and relaxing or resizing it with learned potentials"}, "ground_state": {"method": "r²SCAN", "program": "dft", "energy_above_hull_meV_per_atom": 28}, "notes_on_the_results": {"notes": ["By their coarse meshes of k-points, the list's energies can be several meV off.", "The magnetic order is undecided, since the lowest states are too close to rank with confidence. One of them has no moments, and the values are for another. DFT often gives a metal weak moments that the real one lacks, so this one's may not be real.", "No state is clearly lower than this one, of those found from 15 collinear starts. The list's distances and energies, per Sc, are from rougher runs with fewer k-points, on the structure relaxed from parallel spins. With the two compared states relaxed and with the full k-points, the best other state lies 3.3 meV per Sc higher. One rougher run, whose opposed spins are slight within the atomic spheres, ended 2.1 meV per Sc above parallel spins, and isn't counted among the other states."]}}